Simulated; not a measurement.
{"property": "nucleation of a metal on a surface: a small cluster, flat against heaped", "metal": "Nb", "atoms": 3, "substrate": "Pt(111)", "series": ["Nb clusters on Pt(111), by the number of atoms", "Clusters of 3 atoms on Pt(111), by the metal", "Clusters of 3 Nb atoms, by the substrate"], "slab": "The slab was cut from the bulk crystal, and its lowest 32 atoms are held. Its cell has 64 atoms.", "method": "Plane-wave PAW DFT, with a dipole correction, a 3×3 k-mesh and 0.15 eV of Gaussian smearing, from which the energies are extrapolated to none. r²SCAN+rVV10 (cutoff 570 eV) chose the structures. RPBE (420 eV) and PBEsol (420 eV) relaxed those again wherever they give a value, with no wider search. Each of these has its own lattice constant. In the DFT code each final energy had a search for lower electronic states with collinear spins, which doesn't try every magnetic order. There is no spin–orbit, zero-point or thermal term, and no vibrations were calculated. The free atom is in each method's lowest state, which needn't be the real atom's.", "search": "The learned potentials PET-MAD-S v1.6.0 and PET-OMat-S v1.0.0 (with D3) relaxed 200 random, grown and altered starts, and any that split or came within 4.3 Å of its periodic image was dropped. r²SCAN+rVV10 at 450 eV on a 2×2 k-mesh shifted off Γ began to relax 8 of their low structures, and went on with 4, of which 1 had the full settings. A potential also chose some of the relaxations' steps, but every structure here ends on DFT's own forces (at most 0.06 eV/Å, or 0.08 in the other relaxed methods).", "definitions": "A cluster is heaped if an atom sits on top of others, or stands over 1.2 Å above one and clearly further from the slab, so an upright one counts. Any other is called flat, and can be tilted, puckered or even three-dimensional. Either may be a saddle. One under which a bond of the slab has parted counts apart, as reacted. Reactions, alloying and defects weren't searched for. But for their difference, the energies are of the lower of flat and heaped, and a positive binding is a gain.", "known_errors": "This method missed our own marks against measurements. In r²SCAN+rVV10, dimers' binding on metals had a median error of 47% (0.09 eV; always guessing the measured median gives 34%), too strong in 6 of 14, with the right sign in 10 of 11 changes over 0.1 eV. Lone atoms' binding, nearly all on metals, had a median error of 26% (0.53 eV; always guessing the measured median gives 15%), too strong in 21 of 26, with the right sign in 48 of 62 changes over 0.1 eV. Whether the flat cluster of six is the lower gave the observed wetting in 50 of 59 pairs, and wrongly said 'wets' in 9 and 'does not wet' in 0, while guessing that metals alone are wetted gets 50. No nitride, silica or passivated face was among these. A search of twice the effort from another seed, on 25 random pairs of this sort, ended over 0.1 eV lower for 8 of 129 structures and as much higher for 1 (by at most 1.2 eV, or 11% of that one's binding against free atoms). It found 6 forms that the first hadn't, and missed 3. With a denser mesh (and a metal one layer thicker) or a wider sheet, the binding per atom of 12 clusters of four against free atoms moved by at most 0.09 eV (2%). Heaped less flat moved by at most 0.11 eV (10% of its mean size), but for one case whose new search missed the lowest heap, by 2.0 eV.", "doubts": ["Some of these results are doubtful; see the notes after them."], "energies_eV": {"binding per atom, against lone adatoms": {"r²SCAN+rVV10": -0.49, "RPBE": -0.49, "PBEsol": -0.36}, "binding of the last atom, against a lone adatom": {"r²SCAN+rVV10": -0.52, "RPBE": -0.55, "PBEsol": -0.28}, "energy per atom over the bulk metal": {"r²SCAN+rVV10": 0.24, "RPBE": 0.35, "PBEsol": 0.43}, "binding per atom, against free atoms": {"r²SCAN+rVV10": 6.52, "RPBE": 6.04, "PBEsol": 7.28}}, "agreement_on_the_sign": {"binding per atom, against lone adatoms": "all 3 methods agree"}, "forms_not_found": {"heaped": "The potentials' search gave no heaped structure, so DFT tried none."}, "structures_in_r²SCAN+rVV10": {"surface_cell_ang": [[11.1, 0.0], [5.55, 9.62]], "flat": {"shape": "planar", "raised_atoms": 0, "distances_between_neighbours_ang": [2.79, 2.79, 2.79], "each_atom's_nearest_in_the_slab_ang": ["Pt 2.51, Pt 2.54, Pt 2.54", "Pt 2.51, Pt 2.54, Pt 2.54", "Pt 2.51, Pt 2.54, Pt 2.54"], "heights_over_the_clean_slab's_highest_atom_but_H_ang": [1.95, 1.95, 1.95], "largest_move_of_a_slab_atom_but_H_ang": 0.15, "bader_charge_e": 2.79, "atoms'_Hirshfeld_moments_muB": [0.8, 0.8, 0.8], "moment_of_the_cell_muB": -0.4, "work_function_eV": 3.76, "binding_within_the_cluster_lifted_off_and_frozen_eV": 5.22, "binding_of_that_frozen_cluster_to_the_slab_eV": 14.34, "distance_to_its_periodic_image_ang": 8.3, "atoms_from_its_middle_ang": ["Nb 1.40 0.81 0.00", "Nb -1.40 0.81 0.00", "Nb 0.00 -1.61 0.00"], "nearest_slab_atoms_ang": ["Pt 2.87 1.65 -1.85", "Pt -2.87 1.65 -1.85", "Pt 0.00 -3.31 -1.85", "Pt 0.00 1.75 -1.90", "Pt 1.51 -0.87 -1.90", "Pt -1.51 -0.87 -1.90"]}}, "lone_adatom": {"binding_against_the_free_atom_eV": {"r²SCAN+rVV10": 7.01, "RPBE": 6.52, "PBEsol": 7.63}, "in_r²SCAN+rVV10": {"each_atom's_nearest_in_the_slab_ang": ["Pt 2.36, Pt 2.36, Pt 2.36"], "heights_over_the_clean_slab's_highest_atom_but_H_ang": [1.66], "largest_move_of_a_slab_atom_but_H_ang": 0.25, "bader_charge_e": 1.39, "atoms'_Hirshfeld_moments_muB": [0.0], "moment_of_the_cell_muB": 0.0, "work_function_eV": 4.59}}, "free_atom's_unpaired_electrons": {"r²SCAN+rVV10": 5.0, "RPBE": 5.0, "PBEsol": 5.0}, "bulk_metal_cohesive_energy_eV": {"r²SCAN+rVV10": 6.76, "RPBE": 6.39, "PBEsol": 7.7}, "clean_slab_in_r²SCAN+rVV10": {"work_function_eV": 5.83}, "other_runs": "Those of the lone adatom, the clean slab and the other references are in this pair's record of two atoms, and each smaller cluster's in its own.", "notes_on_the_results": {"doubts": ["The program questioned the state or energy of the lone adatom in r²SCAN+rVV10 (unconfirmed_nonmagnetic_state), the flat cluster of 2 in r²SCAN+rVV10 (unconfirmed_state), the flat cluster in r²SCAN+rVV10 (unconfirmed_state), the clean slab in r²SCAN+rVV10 (unconfirmed_nonmagnetic_state) and the free atom in PBEsol (fractionally_occupied_shell)."]}, "run_times": ["search for a cluster's structures on the learned potential PET-MAD-S v1.6.0 (67 atoms): 377 s on 8 vCPUs (AMD EPYC).", "search for a cluster's structures on the learned potential PET-OMat-S v1.0.0 (67 atoms): 197 s on 8 vCPUs (AMD EPYC).", "r²SCAN+rVV10 points of a first look at a cluster (first steps chosen on PET-MAD-S v1.6.0, corrected to them), in the DFT code, 4 runs (67 atoms): 19 to 31 s each on one H100.", "r²SCAN+rVV10 points of a first look at a cluster (first steps chosen on PET-OMat-S v1.0.0, corrected to them), in the DFT code, 4 runs (67 atoms): 16 to 31 s each on one H100.", "r²SCAN+rVV10 points that relax a cluster (first steps chosen on PET-MAD-S v1.6.0, corrected to them), in the DFT code, 3 runs (67 atoms): 15 to 16 s each on one H100.", "r²SCAN+rVV10 points that relax a cluster (first steps chosen on PET-OMat-S v1.0.0, corrected to them), in the DFT code (67 atoms): 14 s on one H100.", "r²SCAN+rVV10 points that relax a cluster, with the search for lower states (first steps chosen on PET-MAD-S v1.6.0, corrected to them), in the DFT code (67 atoms): 237 s on one H100.", "RPBE points that relax a cluster, with the search for lower states (first steps chosen on PET-MAD-S v1.6.0, corrected to them), in the DFT code (67 atoms): 57 s on one H100.", "PBEsol points that relax a cluster, with the search for lower states (first steps chosen on PET-MAD-S v1.6.0, corrected to them), in the DFT code (67 atoms): 42 s on one H100.", "r²SCAN+rVV10 single points of a cluster lifted off its slab, with the search for lower states, in the DFT code (3 atoms): 22 s on one H100."]}